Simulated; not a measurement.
{"material": "amorphous Si₁₆Se₈₄", "family": "chalcogenide glasses", "design": {"Ge": 0, "As": 0, "Sb": 0, "Si": 16, "Ga": 0, "chalcogens": {"Se": 100}}, "nominal_atomic_percent": {"Si": 16, "Se": 84.0}, "method": "One small cell of this glass, which a learned potential quenched from the melt. r²SCAN-D3 in the DFT code relaxed the atoms without spin, in a cell whose volume the potential had set, and HSE06 was run on the result. A gap lies between a cell's highest filled and lowest empty levels at Γ. The gap without tail states leaves about four orbitals per hundred atoms out of each band. The formation energy is from the elements' crystals, with no correction. The quench is many orders of magnitude faster than any real melt's, and the glass has no hydrogen or pores, so a deposited film may be denser or lighter. This composition may crystallise or unmix when it is really melted. In tests r²SCAN-D3 lowered the potential's resting cells by 20 to 75 meV/atom, so the potential's structures are approximate.", "check_against_measurements": "None of these values has been checked against measurements.", "atoms_in_the_cell": {"Se": 68, "Si": 13}, "shows_crystalline_order": false, "formation_energy_ev_per_atom": -0.145, "r2scan_gap_ev": 1.382, "r2scan_gap_without_tail_states_ev": 1.776, "hse06_gap_ev": 2.013, "hse06_gap_without_tail_states_ev": 2.416, "relaxation": {"converged": true, "steps": 45, "energy_change_ev": -3.585, "largest_force_left_ev_per_angstrom": 0.049}, "structure_from_the_learned_potential": {"cubic_cell_side_angstrom": 13.802, "positions_angstrom": {"Se": [[1.595, 12.584, 10.472], [7.385, 13.536, 7.608], [11.47, 9.519, 2.267], [5.371, 8.123, 7.152], [8.179, 12.142, 12.99], [11.994, 12.642, 9.247], [11.383, 10.079, 12.229], [4.698, 6.924, 3.658], [5.038, 10.006, 1.444], [1.068, 2.087, 1.191], [10.635, 11.712, 1.91], [8.111, 9.952, 12.181], [8.956, 13.484, 11.176], [2.542, 9.836, 4.415], [2.862, 12.932, 2.641], [2.148, 2.679, 6.663], [4.688, 1.763, 9.277], [10.74, 5.883, 9.919], [13.72, 9.565, 12.192], [1.525, 5.147, 4.585], [5.654, 5.755, 0.524], [0.158, 7.802, 13.771], [11.967, 2.854, 3.962], [7.639, 10.952, 3.514], [8.342, 3.048, 9.16], [9.743, 8.942, 5.644], [12.374, 6.453, 6.679], [11.566, 0.948, 0.221], [0.954, 6.699, 2.894], [9.997, 3.5, 12.533], [7.423, 6.112, 11.11], [7.791, 5.015, 1.273], [3.574, 12.971, 7.169], [3.702, 5.006, 11.404], [12.069, 13.021, 4.822], [2.89, 9.311, 11.116], [8.512, 8.608, 0.296], [5.296, 4.551, 6.341], [6.273, 4.143, 4.223], [13.51, 1.904, 13.086], [6.432, 1.155, 2.25], [10.587, 1.024, 4.538], [10.245, 4.15, 2.985], [10.922, 6.414, 3.223], [10.338, 1.79, 9.199], [12.534, 12.76, 1.053], [8.549, 1.324, 1.219], [8.968, 10.485, 9.125], [0.078, 11.267, 9.228], [3.177, 1.809, 0.225], [11.825, 3.003, 7.795], [7.878, 8.715, 4.22], [5.733, 11.698, 4.709], [2.19, 8.19, 9.097], [4.359, 5.082, 9.118], [13.574, 0.034, 6.418], [5.105, 8.403, 10.906], [11.831, 6.757, 13.61], [5.622, 12.007, 10.23], [1.093, 0.925, 9.665], [2.07, 6.572, 6.416], [1.189, 1.279, 5.026], [6.312, 2.677, 12.426], [9.047, 5.332, 6.459], [6.914, 1.881, 4.425], [3.018, 8.845, 0.899], [3.552, 13.296, 0.412], [10.584, 11.508, 7.722]], "Si": [[5.834, 4.894, 12.221], [8.096, 3.172, 13.734], [10.907, 5.106, 7.777], [10.492, 6.781, 5.454], [2.822, 1.082, 8.166], [9.059, 4.547, 10.722], [4.088, 11.06, 3.235], [4.321, 7.363, 9.025], [10.795, 8.756, 0.211], [7.759, 12.387, 9.533], [5.31, 13.501, 8.544], [2.799, 8.044, 3.035], [4.287, 6.567, 5.872]]}}, "structure_relaxed_by_dft": {"cubic_cell_side_angstrom": 13.802, "positions_angstrom": {"Se": [[0.831, 12.325, 10.011], [7.009, 13.261, 7.731], [13.161, 10.299, 1.964], [5.28, 7.846, 7.082], [7.379, 11.649, 12.93], [11.364, 12.063, 9.369], [12.094, 10.248, 12.195], [4.543, 6.883, 3.581], [5.218, 9.813, 1.491], [1.928, 2.762, 2.275], [12.263, 12.416, 1.487], [8.337, 9.534, 13.013], [8.434, 13.038, 11.311], [2.483, 9.917, 4.16], [2.568, 12.475, 1.816], [1.48, 1.656, 5.614], [3.972, 1.495, 8.581], [10.711, 6.265, 10.361], [13.552, 8.623, 11.248], [1.213, 5.351, 4.503], [5.359, 5.49, 0.523], [0.388, 7.268, 13.096], [11.987, 2.979, 3.948], [7.433, 11.19, 3.226], [9.037, 2.96, 9.421], [9.266, 9.231, 5.506], [11.965, 7.506, 7.099], [13.105, 1.737, 13.641], [0.739, 6.928, 2.834], [10.154, 3.8, 12.932], [7.374, 5.911, 11.203], [7.526, 5.068, 1.374], [3.259, 12.307, 6.906], [3.763, 4.593, 11.299], [10.656, 13.525, 4.84], [2.672, 8.875, 11.178], [9.644, 9.555, 1.179], [4.483, 4.206, 6.013], [6.1, 4.205, 4.19], [1.318, 2.937, 0.022], [7.29, 0.958, 2.957], [11.023, 1.851, 5.762], [10.263, 4.363, 3.152], [10.814, 6.609, 3.576], [11.337, 2.51, 9.492], [13.239, 13.24, 13.243], [9.071, 1.518, 1.473], [8.112, 9.985, 9.237], [13.33, 10.755, 8.867], [4.168, 1.97, 2.179], [12.337, 3.963, 7.883], [7.464, 8.97, 3.952], [5.542, 12.089, 4.357], [2.075, 7.696, 9.17], [4.525, 4.837, 9.056], [12.658, 12.541, 5.633], [5.061, 8.26, 10.823], [12.028, 7.007, 0.224], [4.969, 11.984, 10.274], [0.389, 0.408, 8.674], [1.831, 6.785, 6.291], [0.598, 13.515, 4.475], [6.587, 2.488, 12.565], [9.048, 5.549, 6.888], [7.51, 2.414, 4.764], [3.226, 8.704, 0.715], [4.015, 0.166, 0.717], [9.765, 11.185, 7.983]], "Si": [[5.814, 4.629, 12.283], [8.211, 3.195, 0.181], [10.952, 5.762, 8.16], [10.165, 7.144, 5.694], [2.29, 0.504, 7.404], [9.246, 4.62, 10.999], [4.008, 11.129, 2.937], [4.3, 7.127, 9.019], [11.779, 9.264, 0.432], [7.166, 12.033, 9.668], [4.818, 13.199, 8.355], [2.733, 8.066, 2.847], [4.034, 6.451, 5.767]]}}, "run_times": ["a learned potential's quench at 0.5 K/ps in LAMMPS, 4 melts to a run, 4 runs (400 atoms): 4,218 to 4,241 s each on 4 vCPUs (Intel Xeon).", "a learned potential's quench of 6 small cells in LAMMPS (81 atoms): 211 s on 4 vCPUs (AMD EPYC).", "r²SCAN-D3 relaxation, 6 runs (81 atoms): 183 to 1,040 s each on 16 vCPUs (AMD EPYC, Intel Xeon).", "r²SCAN-D3 single point, 6 runs (81 atoms): 10 to 21 s each on 16 vCPUs (AMD EPYC).", "HSE06 single point, 5 runs (81 atoms): 32 to 56 s each on 16 vCPUs (AMD EPYC).", "HSE06 single point (81 atoms): 367 s on 16 vCPUs (AMD EPYC)."]}